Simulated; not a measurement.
{"material": "Immm V₃B₄(001) on F-43m VFeSb(110)", "family": "metals on semiconductors and insulators", "design": {"substrate": "VFeSb", "film": "V3B4", "fit": 1}, "method": "One abrupt interface between two stoichiometric slabs in vacuum, at 0 K, with the film strained to the substrate. Indices are on the axes of each space group's standard setting. Each crystal was relaxed beforehand in r²SCAN+rVV10 in VASP. The learned potential PET-MAD ranked its faces and endings, and with D3 chose the arrangement, and but for magnetic metals and some other magnets set the film's thinning and inner displacements and each slab's far face, which DFT holds as they are. r²SCAN+rVV10 in our DFT code (PAW, 480 eV, dipole correction) relaxed up to 6 Å on each side of the interface, and the same atoms of each slab alone, for up to three pairs of endings. The values are those of the pair with the highest work of separation less the cost of its two cuts, which is the potential's less what the bare slabs gain in DFT. Band edges are those of the unstrained bulk crystals in HSE06, plus any spin–orbit shift from r²SCAN in VASP, lined up by the atoms' potentials in each slab's middle, and followed to the interface along any field there.", "check_against_measurements": {"summary": "The barriers were compared with published measurements on 249 pairs, whatever face was measured and with a pair's two barriers related by its measured gap, and were 0.45 eV off for electrons and 0.53 for holes (root mean square), with the largest misses on wide gaps. Their differences between two substrates under one metal beat predicting none, though for electrons only narrowly without the gaps of over 5 eV, but those between two metals on one substrate didn't: they were 0.44 eV off against 0.38, though 70% of those measured at 0.2 eV or more had the right sign. The works were compared with those of 62 pairs, mostly from liquid drops on ceramics or glass and then raised by 28% (the median by which the solid metals' calculated surface energies exceed their liquids' measured surface tensions), and were 0.76 J/m² too high on average, most of all on nitrides, SiC and diamond, and their differences were worse than predicting none (1.04 against 0.54 J/m²). The dipole is unchecked. Where two metals' barriers were calculated to differ by 0.65 eV or more, the measured difference was typically a third of that, so a ranking of metals is the calculation's, and may not hold in real contacts. The 25 electron barriers that were calculated at 0.6 eV or less, with 1.5 eV or more for holes, were 0.5 eV too low on average. About a fifth of the library was added after this comparison: most of its magnets, ordered alloys and semimetals, every crystal of over 24 atoms, and those with Pr, Nd or a noble gas. Eleven electron barriers with those metals, seven of them Cr's, were then 0.77 eV off, or 0.43 without Cr on BN, which was 2.2 eV too low. Three more were stopped unfinished.", "properties": {"electron barrier": {"bar": "missed, with an error in a change of substrate of 0.63 eV, against a bar of 0.40 and 1.31 for predicting no change", "least_change_taken_as_resolved": "0.65 eV"}, "hole barrier": {"bar": "missed, with an error in a change of substrate of 0.80 eV, against a bar of 0.40 and 1.71 for predicting no change", "least_change_taken_as_resolved": "0.8 eV"}}, "failed": {"a barrier's change between two metals on one substrate": "an error of 0.44 eV, against a bar of 0.40 and 0.38 for predicting no change", "work of separation": "an error in a change of 1.04 J/m², against a bar of 0.45 and 0.54 for predicting no change"}}, "known_limit": "Against measurements of liquid metals on crystals with a gap, this method's works of separation did worse than predicting no change. They are those of ideal, clean faces, and can be many times the measured ones, above all on diamond, SiC and nitrides. Our DFT code often warns that a k-mesh, which is shifted off Γ, lacks the crystal's symmetry. For 107 bulk crystals with that warning, the HSE06 gaps were within 0.1 eV of VASP's. Its effect on the slabs is untested.", "warnings": ["Nothing tests how far the two crystals would react in time, or whether this interface could be grown. Other faces, endings or oxygen contents can give very different values."], "caution": "Some of these results are doubtful; see the notes after them.", "substrate": {"formula": "VFeSb", "space_group": "F-43m", "lattice_lengths_A": [5.738, 5.738, 5.738], "face": "(110)", "cells_in_the_ending": 1, "outer_planes_before_relaxing": "VFeSb, VFeSb at 2.0 Å", "on_the_relaxed_bare_face": "each element's outermost atom lies at a depth of 0.0 Å for Sb, 0.4 Å for Fe and 0.5 Å for V", "hse06_gap_eV": 1.44, "r2scan_rvv10_gap_without_spin_orbit_coupling_eV": 0.6, "spin_orbit_coupling_included": true, "bare_ionisation_energy_eV": 4.93, "bare_electron_affinity_eV": 3.48}, "film": {"formula": "V3B4", "space_group": "Immm", "lattice_lengths_A": [2.967, 3.022, 13.148], "face": "(001)", "cells_in_the_ending": 1, "outer_planes_before_relaxing": "V, B at 0.7 Å, B at 1.6 Å, V at 2.5 Å", "on_the_relaxed_bare_face": "each element's outermost atom lies at a depth of 0.0 Å for V and 0.5 Å for B", "note": "The lattice lengths are the unstrained crystal's, and the bare levels the strained film's.", "bare_work_function_eV": 4.14}, "fit": "8 cells of V₃B₄(001) on 3 of VFeSb(110), with [100] along [001], in 69.9 Å² and 211 atoms; the film is strained by +0.7% and −3.3% in the plane and +0.4% along its normal", "values": {"electron_barrier_eV": 0.63, "hole_barrier_eV": 0.81, "work_of_separation_J_per_m2": 4.06, "shortest_distance_across_A": 2.24, "interface_dipole_eV": 0.02}, "standard_errors": {}, "definitions": {"electron_barrier_eV": "The substrate's conduction edge less the Fermi level.", "hole_barrier_eV": "The Fermi level less the substrate's valence edge.", "work_of_separation_J_per_m2": "The energy to part the interface into two relaxed slabs, with the film still strained.", "shortest_distance_across_A": "The shortest distance between an atom of the substrate and one of the film.", "interface_dipole_eV": "How far joining raises the film's levels against the substrate's, from where a common vacuum level puts them."}, "search": ["the learned potential PET-MAD, with D3's dispersion, relaxed 32 placings, and has a work of separation of 4.34 J/m² for this one", "VFeSb ends, before relaxing and in one cell of its face, in VFeSb, VFeSb at 2.0 Å", "V₃B₄ ends, before relaxing and in one cell of its face, in V, B at 0.7 Å, B at 1.6 Å, V at 2.5 Å"], "other_endings": [], "bonding": "shortest distance across 2.24 Å (V–Fe, the film's atom first); contacts within 1.17 times their covalent radii and 0.7 Å of both atoms' shortest: V–Fe 8.6 per nm² at 2.24–3.03 Å, B–Fe 1.4 per nm² at 2.38 Å, V–V 8.6 per nm² at 2.46–2.94 Å, B–V 1.4 per nm² at 2.49 Å, V–Sb 11.5 per nm² at 2.56–2.97 Å", "structure": {"cell_A": [[0.0, 5.738, 0.0], [-12.173, 0.0, 0.0], [0.0, 0.0, 48.0]], "symbols": "V Fe Sb V Fe Sb V Fe Sb V Fe Sb V Fe Sb V Fe Sb V Fe Sb V Fe Sb V Fe Sb V Fe Sb V Fe Sb V Fe Sb V Fe Sb V Fe Sb V Fe Sb V Fe Sb V Fe Sb V Fe Sb V Fe Sb V Fe Sb V Fe Sb V Fe Sb V Fe Sb V Fe Sb V Fe Sb V Fe Sb V Fe Sb V Fe Sb V Fe Sb V Fe Sb V Fe Sb V Fe Sb V Fe Sb V B B V B B V V B B V B B V V B B V B B V V B B V B B V V B B V B B V V B B V B B V V B B V B B V V B B V B B V V B B V B B V V B B V B B V V B B V B B V V B B V B B V V B B V B B V V B B V B B V V B B V B B V V B B V B B V", "substrate_atoms": 99, "positions_from_the_learned_potential_A": [[-8.12, 5.59, 7.42], [-6.09, 4.2, 7.43], [-8.12, 2.68, 7.0], [-6.09, 2.85, 9.12], [-8.12, 1.35, 9.2], [-6.09, 5.71, 9.34], [-8.11, 5.7, 11.32], [-6.09, 4.27, 11.34], [-8.12, 2.83, 11.22], [-6.09, 2.87, 13.3], [-8.12, 1.43, 13.3], [-6.09, 0.0, 13.3], [-8.12, 0.0, 15.33], [-6.09, 4.3, 15.33], [-8.12, 2.87, 15.33], [-6.09, 2.87, 17.36], [-8.12, 1.43, 17.36], [-6.09, 0.0, 17.36], [-8.12, 0.0, 19.39], [-6.09, 4.3, 19.39], [-8.12, 2.87, 19.39], [-6.09, 2.87, 21.42], [-8.12, 1.43, 21.42], [-6.09, 0.0, 21.42], [-8.11, 5.73, 23.43], [-6.11, 4.3, 23.42], [-8.12, 2.86, 23.43], [-6.11, 2.84, 25.48], [-8.12, 1.45, 25.44], [-6.15, 5.7, 25.46], [-8.12, 5.47, 27.74], [-6.02, 4.23, 27.48], [-8.12, 2.56, 27.63], [-4.06, 5.59, 7.42], [-2.03, 4.2, 7.43], [-4.06, 2.68, 7.0], [-2.03, 2.85, 9.12], [-4.06, 1.35, 9.2], [-2.03, 5.71, 9.34], [-4.06, 5.7, 11.32], [-2.03, 4.27, 11.34], [-4.06, 2.83, 11.22], [-2.03, 2.87, 13.3], [-4.06, 1.43, 13.3], [-2.03, 0.0, 13.3], [-4.06, 0.0, 15.33], [-2.03, 4.3, 15.33], [-4.06, 2.87, 15.33], [-2.03, 2.87, 17.36], [-4.06, 1.43, 17.36], [-2.03, 0.0, 17.36], [-4.06, 0.0, 19.39], [-2.03, 4.3, 19.39], [-4.06, 2.87, 19.39], [-2.03, 2.87, 21.42], [-4.06, 1.43, 21.42], [-2.03, 0.0, 21.42], [-4.05, 0.01, 23.47], [-2.03, 4.28, 23.47], [-4.09, 2.89, 23.41], [-2.03, 2.82, 25.35], [-4.06, 1.37, 25.36], [-2.03, 5.67, 25.57], [-4.23, 5.66, 27.47], [-2.03, 4.76, 27.94], [-3.92, 2.75, 27.38], [-0.0, 5.59, 7.42], [-10.14, 4.2, 7.43], [-0.0, 2.68, 7.0], [-10.14, 2.85, 9.12], [-0.0, 1.35, 9.2], [-10.15, 5.71, 9.34], [-12.17, 5.7, 11.32], [-10.15, 4.27, 11.34], [-0.0, 2.83, 11.22], [-10.14, 2.87, 13.3], [0.0, 1.43, 13.3], [-10.14, 0.0, 13.3], [0.0, 0.0, 15.33], [-10.14, 4.3, 15.33], [0.0, 2.87, 15.33], [-10.14, 2.87, 17.36], [0.0, 1.43, 17.36], [-10.14, 0.0, 17.36], [0.0, 0.0, 19.39], [-10.14, 4.3, 19.39], [0.0, 2.87, 19.39], [-10.14, 2.87, 21.42], [0.0, 1.43, 21.42], [-10.14, 0.0, 21.42], [-12.17, 0.01, 23.47], [-10.12, 4.3, 23.42], [-12.15, 2.88, 23.42], [-10.12, 2.84, 25.48], [-12.16, 1.37, 25.37], [-10.08, 5.7, 25.46], [-11.99, 5.66, 27.47], [-10.21, 4.24, 27.49], [-0.14, 2.75, 27.38], [-2.04, 5.24, 41.0], [-3.56, 0.94, 40.5], [-3.55, 5.24, 39.51], [-2.03, 0.94, 38.61], [-3.55, 5.24, 37.78], [-3.55, 0.94, 36.83], [-2.03, 2.37, 36.17], [-0.51, 0.94, 34.52], [-2.03, 2.37, 33.87], [-2.03, 0.94, 32.92], [-3.56, 5.25, 32.06], [-2.03, 0.94, 31.19], [-2.03, 2.39, 30.33], [-3.55, 0.98, 29.58], [-11.17, 5.24, 41.0], [-0.51, 0.94, 40.5], [-0.51, 5.24, 39.51], [-11.16, 0.94, 38.61], [-0.51, 5.24, 37.78], [-0.51, 0.94, 36.83], [-11.16, 2.37, 36.17], [-9.64, 0.94, 34.52], [-11.16, 2.37, 33.87], [-11.16, 0.94, 32.92], [-0.51, 5.25, 32.06], [-11.16, 0.93, 31.18], [-11.14, 2.37, 30.33], [-0.51, 0.98, 29.58], [-8.12, 5.24, 41.0], [-9.64, 0.94, 40.5], [-9.64, 5.24, 39.51], [-8.12, 0.94, 38.61], [-9.64, 5.24, 37.78], [-9.64, 0.94, 36.83], [-8.12, 2.37, 36.17], [-6.6, 0.94, 34.52], [-8.12, 2.37, 33.86], [-8.12, 0.93, 32.92], [-9.64, 5.24, 32.06], [-8.12, 0.91, 31.17], [-8.12, 2.36, 30.33], [-9.64, 0.92, 29.56], [-5.08, 5.24, 41.0], [-6.6, 0.94, 40.5], [-6.6, 5.24, 39.51], [-5.07, 0.94, 38.61], [-6.6, 5.24, 37.78], [-6.6, 0.94, 36.83], [-5.08, 2.37, 36.17], [-3.55, 0.94, 34.52], [-5.08, 2.37, 33.87], [-5.08, 0.94, 32.92], [-6.6, 5.24, 32.06], [-5.08, 0.93, 31.18], [-5.09, 2.37, 30.33], [-6.6, 0.92, 29.56], [-2.04, 2.37, 41.0], [-3.56, 3.81, 40.5], [-3.55, 2.37, 39.51], [-2.03, 3.81, 38.61], [-3.55, 2.37, 37.78], [-3.55, 3.81, 36.83], [-2.03, 5.24, 36.17], [-0.51, 3.81, 34.52], [-2.03, 5.25, 33.87], [-2.03, 3.81, 32.93], [-3.56, 2.37, 32.08], [-2.03, 3.83, 31.22], [-2.03, 5.25, 30.21], [-3.57, 3.81, 29.68], [-11.17, 2.37, 41.0], [-0.51, 3.81, 40.5], [-0.51, 2.37, 39.51], [-11.16, 3.81, 38.61], [-0.51, 2.37, 37.78], [-0.51, 3.81, 36.83], [-11.16, 5.24, 36.17], [-9.64, 3.81, 34.52], [-11.16, 5.24, 33.87], [-11.16, 3.81, 32.93], [-0.5, 2.37, 32.08], [-11.15, 3.82, 31.21], [-11.17, 5.25, 30.23], [-0.5, 3.81, 29.68], [-8.12, 2.37, 41.0], [-9.64, 3.81, 40.5], [-9.64, 2.37, 39.51], [-8.12, 3.81, 38.61], [-9.64, 2.37, 37.78], [-9.64, 3.81, 36.83], [-8.12, 5.24, 36.17], [-6.6, 3.81, 34.52], [-8.12, 5.24, 33.87], [-8.12, 3.81, 32.92], [-9.63, 2.37, 32.08], [-8.12, 3.82, 31.2], [-8.12, 5.23, 30.19], [-9.64, 3.78, 29.62], [-5.08, 2.37, 41.0], [-6.6, 3.81, 40.5], [-6.6, 2.37, 39.51], [-5.07, 3.81, 38.61], [-6.6, 2.37, 37.78], [-6.6, 3.81, 36.83], [-5.08, 5.24, 36.17], [-3.55, 3.81, 34.52], [-5.08, 5.24, 33.87], [-5.08, 3.81, 32.93], [-6.6, 2.37, 32.08], [-5.09, 3.82, 31.2], [-5.07, 5.25, 30.23], [-6.59, 3.78, 29.62]], "relaxed_positions_A": [[-8.12, 5.59, 7.42], [-6.09, 4.2, 7.43], [-8.12, 2.68, 7.0], [-6.09, 2.85, 9.12], [-8.12, 1.35, 9.2], [-6.09, 5.71, 9.34], [-8.11, 5.7, 11.32], [-6.09, 4.27, 11.34], [-8.12, 2.83, 11.22], [-6.09, 2.87, 13.3], [-8.12, 1.43, 13.3], [-6.09, 0.0, 13.3], [-8.12, 0.0, 15.33], [-6.09, 4.3, 15.33], [-8.12, 2.87, 15.33], [-6.09, 2.87, 17.36], [-8.12, 1.43, 17.36], [-6.09, 0.0, 17.36], [-8.12, 0.0, 19.39], [-6.09, 4.3, 19.39], [-8.12, 2.87, 19.39], [-6.09, 2.87, 21.42], [-8.12, 1.43, 21.42], [-6.09, 0.0, 21.42], [-8.12, 5.77, 23.44], [-6.1, 4.32, 23.46], [-8.12, 2.9, 23.42], [-6.09, 2.89, 25.48], [-8.12, 1.49, 25.44], [-6.14, 5.75, 25.49], [-8.12, 5.48, 27.76], [-5.99, 4.29, 27.54], [-8.12, 2.58, 27.63], [-4.06, 5.59, 7.42], [-2.03, 4.2, 7.43], [-4.06, 2.68, 7.0], [-2.03, 2.85, 9.12], [-4.06, 1.35, 9.2], [-2.03, 5.71, 9.34], [-4.06, 5.7, 11.32], [-2.03, 4.27, 11.34], [-4.06, 2.83, 11.22], [-2.03, 2.87, 13.3], [-4.06, 1.43, 13.3], [-2.03, 0.0, 13.3], [-4.06, 0.0, 15.33], [-2.03, 4.3, 15.33], [-4.06, 2.87, 15.33], [-2.03, 2.87, 17.36], [-4.06, 1.43, 17.36], [-2.03, 0.0, 17.36], [-4.06, 0.0, 19.39], [-2.03, 4.3, 19.39], [-4.06, 2.87, 19.39], [-2.03, 2.87, 21.42], [-4.06, 1.43, 21.42], [-2.03, 0.0, 21.42], [-4.06, 0.01, 23.46], [-2.03, 4.28, 23.48], [-4.09, 2.9, 23.41], [-2.03, 2.83, 25.34], [-4.05, 1.42, 25.38], [-2.03, 5.7, 25.56], [-4.18, 5.64, 27.48], [-2.03, 4.71, 27.93], [-3.94, 2.74, 27.42], [-0.0, 5.59, 7.42], [-10.14, 4.2, 7.43], [-0.0, 2.68, 7.0], [-10.14, 2.85, 9.12], [-0.0, 1.35, 9.2], [-10.15, 5.71, 9.34], [-12.17, 5.7, 11.32], [-10.15, 4.27, 11.34], [-0.0, 2.83, 11.22], [-10.14, 2.87, 13.3], [0.0, 1.43, 13.3], [-10.14, 0.0, 13.3], [0.0, 0.0, 15.33], [-10.14, 4.3, 15.33], [0.0, 2.87, 15.33], [-10.14, 2.87, 17.36], [0.0, 1.43, 17.36], [-10.14, 0.0, 17.36], [0.0, 0.0, 19.39], [-10.14, 4.3, 19.39], [0.0, 2.87, 19.39], [-10.14, 2.87, 21.42], [0.0, 1.43, 21.42], [-10.14, 0.0, 21.42], [-12.17, 0.02, 23.46], [-10.13, 4.32, 23.46], [-12.14, 2.9, 23.41], [-10.14, 2.89, 25.48], [-12.18, 1.42, 25.38], [-10.09, 5.75, 25.49], [-12.06, 5.64, 27.49], [-10.24, 4.29, 27.54], [-0.12, 2.74, 27.42], [-2.03, 5.24, 41.05], [-3.56, 0.94, 40.55], [-3.55, 5.24, 39.55], [-2.03, 0.94, 38.65], [-3.55, 5.24, 37.83], [-3.55, 0.94, 36.88], [-2.03, 2.37, 36.22], [-0.51, 0.94, 34.57], [-2.03, 2.37, 33.91], [-2.03, 0.94, 32.96], [-3.55, 5.25, 32.1], [-2.03, 0.94, 31.22], [-2.03, 2.39, 30.33], [-3.55, 0.98, 29.61], [-11.16, 5.24, 41.05], [-0.51, 0.94, 40.55], [-0.51, 5.24, 39.55], [-11.16, 0.94, 38.65], [-0.51, 5.24, 37.83], [-0.51, 0.94, 36.88], [-11.16, 2.37, 36.22], [-9.64, 0.94, 34.57], [-11.16, 2.37, 33.9], [-11.16, 0.94, 32.95], [-0.51, 5.25, 32.1], [-11.15, 0.93, 31.2], [-11.13, 2.37, 30.32], [-0.51, 0.98, 29.61], [-8.12, 5.24, 41.05], [-9.64, 0.94, 40.55], [-9.64, 5.24, 39.55], [-8.12, 0.94, 38.65], [-9.64, 5.24, 37.83], [-9.64, 0.94, 36.88], [-8.12, 2.37, 36.22], [-6.6, 0.94, 34.57], [-8.12, 2.37, 33.9], [-8.12, 0.93, 32.95], [-9.63, 5.24, 32.1], [-8.12, 0.91, 31.2], [-8.12, 2.36, 30.34], [-9.64, 0.91, 29.57], [-5.08, 5.24, 41.05], [-6.6, 0.94, 40.55], [-6.6, 5.24, 39.55], [-5.07, 0.94, 38.65], [-6.6, 5.24, 37.83], [-6.6, 0.94, 36.88], [-5.07, 2.37, 36.22], [-3.55, 0.94, 34.57], [-5.08, 2.37, 33.9], [-5.08, 0.94, 32.95], [-6.6, 5.24, 32.1], [-5.08, 0.93, 31.2], [-5.1, 2.37, 30.32], [-6.59, 0.91, 29.57], [-2.03, 2.37, 41.05], [-3.56, 3.81, 40.55], [-3.55, 2.37, 39.55], [-2.03, 3.81, 38.65], [-3.55, 2.37, 37.83], [-3.55, 3.81, 36.88], [-2.03, 5.24, 36.22], [-0.51, 3.81, 34.57], [-2.03, 5.25, 33.91], [-2.03, 3.81, 32.97], [-3.56, 2.37, 32.1], [-2.03, 3.83, 31.25], [-2.03, 5.25, 30.25], [-3.55, 3.82, 29.7], [-11.16, 2.37, 41.05], [-0.51, 3.81, 40.55], [-0.51, 2.37, 39.55], [-11.16, 3.81, 38.65], [-0.51, 2.37, 37.83], [-0.51, 3.81, 36.88], [-11.16, 5.24, 36.22], [-9.64, 3.81, 34.57], [-11.16, 5.24, 33.9], [-11.16, 3.81, 32.96], [-0.5, 2.37, 32.1], [-11.15, 3.82, 31.22], [-11.16, 5.25, 30.25], [-0.51, 3.82, 29.7], [-8.12, 2.37, 41.05], [-9.64, 3.81, 40.55], [-9.64, 2.37, 39.55], [-8.12, 3.81, 38.65], [-9.64, 2.37, 37.83], [-9.64, 3.81, 36.88], [-8.12, 5.24, 36.22], [-6.6, 3.81, 34.57], [-8.12, 5.24, 33.9], [-8.12, 3.81, 32.96], [-9.63, 2.37, 32.11], [-8.12, 3.81, 31.23], [-8.12, 5.23, 30.23], [-9.63, 3.78, 29.64], [-5.08, 2.37, 41.05], [-6.6, 3.81, 40.55], [-6.6, 2.37, 39.55], [-5.07, 3.81, 38.65], [-6.6, 2.37, 37.83], [-6.6, 3.81, 36.88], [-5.07, 5.24, 36.22], [-3.55, 3.81, 34.57], [-5.08, 5.24, 33.9], [-5.08, 3.81, 32.96], [-6.6, 2.37, 32.11], [-5.09, 3.82, 31.22], [-5.07, 5.25, 30.25], [-6.61, 3.78, 29.64]], "largest_force_eV_per_A": 0.043}, "notes_on_the_results": {"warnings": ["The slab of VFeSb carries a field, by which its levels are put 0.22 eV lower at the interface than in its middle. The values are less sure for that.", "Alone, the slab of VFeSb has states deep in its gap, as a face that isn't fully reconstructed does. Its bare levels, the dipole and the work may therefore be far from a real surface's, and so may the line-up where the crystals hardly bond."]}, "run_times": ["structure search with the learned potential PET-MAD and D3 (211 atoms): 204 s on 16 vCPUs (Intel Xeon).", "r²SCAN+rVV10 potentials and edges of a bulk crystal in our DFT code (3 atoms): 7 s on 16 vCPUs (Intel Xeon).", "HSE06 band edges of a bulk crystal in our DFT code (3 atoms): 13 s on 16 vCPUs (AMD EPYC).", "r²SCAN+rVV10 relaxation of a slab in our DFT code, 3 runs (99 to 211 atoms): 248 to 1,215 s each on 16 vCPUs (Intel Xeon).", "r²SCAN+rVV10 single point of a slab in our DFT code (211 atoms): 367 s on 60 vCPUs (Intel Xeon).", "r²SCAN+rVV10 single point of a slab in our DFT code, 2 runs (99 to 112 atoms): 193 to 561 s each on 16 vCPUs (Intel Xeon)."]}